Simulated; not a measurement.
{"formula": "FrKN4", "space_group": "I4_1/amd", "property": "orbital make-up of the electronic states", "method": {"name": "r²SCAN, with Löwdin's projections of the states", "program": "our DFT code", "known_error": "In our tests on 61 crystals, our DFT code and VASP agreed within 0.05 eV on a centre and 1 point on a share nine times in ten, but another choice of orbitals often changes a share by 10 to 60% of itself, and typically moves a centre by 0.1 eV, or by 0.3 for an early metal's d and 0.7 for a metal's p."}, "notes": ["Our DFT code projects the states on free atoms' orbitals, made orthogonal by Löwdin's method, and our own script averages over energy, so counts and shares are approximate.", "A shell's centre is the mean energy of the middle 80% of its filled states, over all its element's atoms, and its marks are the means around their 10% and 90% points. Its count includes its share of the bonds, so a formally empty shell has one too.", "Energies are from the Fermi level, and states are counted down to −12 eV, or −17 for K 3p. A shell may have gaps between its marks, so its centre is a mean and needn't be a level. Weight in a distant band can pull a mark far out, and the centre too.", "Densities of states are of both spins, and are converged to about 5%, except beside narrow peaks and in dips. Those at the Fermi level are averaged over about 0.1 eV, so beside a steep edge they take in its tail.", "The empty d shells of Fr and K aren't projected on, though those of Ca, Sr and Ba are. So the other atoms' figures take in part of that weight, and can read up to about a fifth higher than they would beside one of those three.", "The rest of the states lies in shells that aren't named, such as most elements' outer s, or in no orbital, as between the atoms. Most metals' empty p shells aren't projected on, so their neighbours' counts and shares take in part of that weight.", "The values leave out spin–orbit coupling.", "The remaining notes are on the crystal's structure and ground state.", "Nearly all the compounds of Fr from which the hull is built are copies of like elements' compounds, so a missing competing phase is likelier than usual.", "r²SCAN can give a metal moments that are too large, or that the real one lacks, and can choose the wrong order."], "caution": "Some of these results are doubtful; see the notes after them.", "values": {"filled_shells": {"K 3p": {"electrons_per_atom": 6.0, "centre_eV": -15.36, "lower_mark_eV": -15.4, "upper_mark_eV": -15.2}, "N 2p": {"electrons_per_atom": 3.4, "centre_eV": -7.6, "lower_mark_eV": -10.5, "upper_mark_eV": -2.6}}, "states_at_the_fermi_level_per_eV_per_atom": 0.48, "mean_states_per_eV_per_atom_in_ranges_from_the_fermi_level": {"−1.5 to 0 eV": 0.22, "−0.3 to 0 eV": 0.46, "0 to 0.3 eV": 0.66, "0 to 1.5 eV": 0.62}, "shares_at_the_fermi_level_percent": {"N 2p": 87, "the rest": 13}, "states_at_the_fermi_level_per_eV_per_atom_of_its_element": {"N 2p": 0.62}}, "structure": {"origin_choice": 2, "cell": {"a": 6.67, "c": 12.595}, "sites": [["Fr", "4a", 0, 0.75, 0.125], ["K", "4b", 0, 0.25, 0.375], ["N", "16h", 0, 0.1627, 0.6111]], "relaxed_in": "r²SCAN", "starting_structure": "a guess, made by putting other elements into another crystal's structure, with its cell estimated from like compounds, by learned potentials and a fit to DFT's volumes"}, "ground_state": {"method": "r²SCAN", "program": "our DFT code", "energy_above_hull_meV_per_atom": 7, "magnetic_order": "ferromagnetic", "kind_of_order_is_decided_in_this_method": false}, "notes_on_the_results": {"notes": ["What a shell has below the lowest energy that is counted, as in the 2s bands of N, O and F, is left out, so its count can be short. That limit may run through a band here, so the marks and centres of N 2p may depend on it.", "Within 1.5 eV of the Fermi level the density of states, per eV and atom and averaged over about 0.1 eV, is highest (0.99) at +0.35 eV. It stays above half of that from +0.03 to +0.83 eV. Unaveraged, it is under 0.002, as in a gap or a very light band, from about −6.68 to −1.28 eV.", "The remaining notes are on the crystal's structure and ground state.", "The magnetic order is undecided, since a rougher run with opposed spins, which are slight within the atomic spheres, ended near or below parallel spins and wasn't followed up."]}, "run_times": {"this_property": ["Our DFT code, r²SCAN single point with density of states (12 atoms, 6×6×6 k-mesh, 11×11×11 k-mesh for the density of states, spin-polarised): 66 s on 16 vCPUs (Intel Xeon)."]}}